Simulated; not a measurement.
{"series": "Selective deposition: MoCl₅ [molybdenum pentachloride] on a layer of each inhibitor on bare CoSi₂(111), ending in a Si–Co–Si trilayer", "what_changes": "the inhibitor", "about": "These values are gathered from the members' own records, and the series may have further members that aren't given here. A pair of members is compared in the methods that have both. The methods disagree on it if two put it in opposite orders, each by more than any stated margin, and it's otherwise too close to tell if one is within that margin. Signs are counted likewise. A percentage is null where the mean size is within the margin. Agreement between methods doesn't show that they're right.", "quantities": [{"quantity": "the whole precursor's adsorption energy on the full layer, in eV", "methods_and_checks": ["Plane-wave PAW DFT on slabs in the DFT code. Learned potentials proposed the structures, r²SCAN+rVV10 converged them, and any other method is a single point on those. Energies have no zero-point terms. Each member has the fastest of its searched reactions, by transition-state theory at 250 °C and 10 Pa, so the sort can change along the series. A product can fall back until its by-product leaves, or until a further step uses it up, which is assumed to take a second. An H atom that splits off an arriving molecule on a metal is assumed not to return. The layer is one packing in a small periodic cell, on an ideal slab, and a missing molecule repeats in every cell. A real layer has a range of gaps, and boundaries and dirt, and can spread aside to make room. A co-reactant can also change it, as by hydrolysing a silane's remaining ligands. So these numbers don't say whether a real film grows. No barrier in a layer has been checked against a measurement. Forty cases on layers were searched again, from another seed and with twice the effort. In r²SCAN+rVV10, 76 bound states moved by 0.06 eV on average (5% of the binding), and three were lower by 0.2 to 0.9 eV. 126 reactions' tops moved by 0.15 eV (13% of their mean distance from the gas's level): 12 were lower by 0.2 to 1.3 eV, and 14 higher by 0.2 to 1.0. So the fastest rate at 250 °C moved over a hundredfold on 17 of 75 faces. Both searches share their potentials and their rules for sites, and can miss the same path. These are calculated steps on ideal slabs, and no forecast of whether or where a film grows, even where the methods agree. A rule that we built on such steps called 22 of 50 published cases of selective deposition rightly (44%), where always saying “no selectivity” gets 25."], "members": [{"member": "BuSH [butanethiol]", "note": "It's held by a transfer of charge, with no bond, and so this depends on its coverage.", "r²SCAN+rVV10": -1.8, "rev-vdW-DF2": -1.49, "optB88-vdW": -1.83}, {"member": "SiMe₃(NMe₂) [(dimethylamino)trimethylsilane]", "note": "It's held by a transfer of charge, with no bond, and so this depends on its coverage.", "r²SCAN+rVV10": -1.14, "rev-vdW-DF2": -1.03, "optB88-vdW": -1.27}, {"member": "aniline", "note": "It's held by a transfer of charge, with no bond, and so this depends on its coverage.", "r²SCAN+rVV10": -1.17, "rev-vdW-DF2": -0.98, "optB88-vdW": -1.24}], "agreement": {"margin": 0.1, "all methods": {"on_each_member's_sign": {"agree": 3, "disagree": 0}, "on_each_pair's_order": {"agree": 2, "disagree": 0, "too_close_to_tell": 1}}, "rev-vdW-DF2 against r²SCAN+rVV10": {"on_each_member's_sign": {"agree": 3, "disagree": 0}, "on_each_pair's_order": {"agree": 2, "disagree": 0, "too_close_to_tell": 1}, "mean_difference": 0.203, "mean_absolute_difference_as_percent_of_the_mean_size": 14.8, "mean_absolute_difference_in_changes_between_members_as_percent_of_their_mean_size": 30.3}, "optB88-vdW against r²SCAN+rVV10": {"on_each_member's_sign": {"agree": 3, "disagree": 0}, "on_each_pair's_order": {"agree": 2, "disagree": 0, "too_close_to_tell": 1}, "mean_difference": -0.0767, "mean_absolute_difference_as_percent_of_the_mean_size": 5.6, "mean_absolute_difference_in_changes_between_members_as_percent_of_their_mean_size": 15.2}}}, {"quantity": "the energy of the fastest reaction's top on the full layer, from the reactants, in eV"}, {"quantity": "the whole precursor's adsorption energy on the layer with one molecule missing, in eV", "methods_and_checks": ["Plane-wave PAW DFT on slabs in the DFT code. Learned potentials proposed the structures, r²SCAN+rVV10 converged them, and any other method is a single point on those. Energies have no zero-point terms. Each member has the fastest of its searched reactions, by transition-state theory at 250 °C and 10 Pa, so the sort can change along the series. A product can fall back until its by-product leaves, or until a further step uses it up, which is assumed to take a second. An H atom that splits off an arriving molecule on a metal is assumed not to return. The layer is one packing in a small periodic cell, on an ideal slab, and a missing molecule repeats in every cell. A real layer has a range of gaps, and boundaries and dirt, and can spread aside to make room. A co-reactant can also change it, as by hydrolysing a silane's remaining ligands. So these numbers don't say whether a real film grows. No barrier in a layer has been checked against a measurement. Forty cases on layers were searched again, from another seed and with twice the effort. In r²SCAN+rVV10, 76 bound states moved by 0.06 eV on average (5% of the binding), and three were lower by 0.2 to 0.9 eV. 126 reactions' tops moved by 0.15 eV (13% of their mean distance from the gas's level): 12 were lower by 0.2 to 1.3 eV, and 14 higher by 0.2 to 1.0. So the fastest rate at 250 °C moved over a hundredfold on 17 of 75 faces. Both searches share their potentials and their rules for sites, and can miss the same path. These are calculated steps on ideal slabs, and no forecast of whether or where a film grows, even where the methods agree. A rule that we built on such steps called 22 of 50 published cases of selective deposition rightly (44%), where always saying “no selectivity” gets 25."], "members": [{"member": "BuSH [butanethiol]", "r²SCAN+rVV10": -2.59, "rev-vdW-DF2": -1.97, "optB88-vdW": -2.16}, {"member": "SiMe₃(NMe₂) [(dimethylamino)trimethylsilane]", "note": "It's held by a transfer of charge, with no bond, and so this depends on its coverage.", "r²SCAN+rVV10": -1.38, "rev-vdW-DF2": -1.25, "optB88-vdW": -1.56}, {"member": "aniline", "r²SCAN+rVV10": -2.53, "rev-vdW-DF2": -1.8, "optB88-vdW": -2.04}], "agreement": {"margin": 0.1, "all methods": {"on_each_member's_sign": {"agree": 3, "disagree": 0}, "on_each_pair's_order": {"agree": 2, "disagree": 0, "too_close_to_tell": 1}}, "rev-vdW-DF2 against r²SCAN+rVV10": {"on_each_member's_sign": {"agree": 3, "disagree": 0}, "on_each_pair's_order": {"agree": 2, "disagree": 0, "too_close_to_tell": 1}, "mean_difference": 0.493, "mean_absolute_difference_as_percent_of_the_mean_size": 22.8, "mean_absolute_difference_in_changes_between_members_as_percent_of_their_mean_size": 49.6}, "optB88-vdW against r²SCAN+rVV10": {"on_each_member's_sign": {"agree": 3, "disagree": 0}, "on_each_pair's_order": {"agree": 2, "disagree": 0, "too_close_to_tell": 1}, "mean_difference": 0.247, "mean_absolute_difference_as_percent_of_the_mean_size": 16.9, "mean_absolute_difference_in_changes_between_members_as_percent_of_their_mean_size": 55.4}}}, {"quantity": "the energy of the fastest reaction's top on the layer with one molecule missing, from the reactants, in eV"}]}